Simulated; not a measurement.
{"formula": "Fr2LiRh3F12", "space_group": "R-3m", "property": "Bader charges", "method": {"name": "r²SCAN, with Bader's analysis of the density", "program": "our DFT code", "known_error": "In our tests on over 100 crystals, our DFT code's and VASP's mean charges of an element differed by 0.01 e in the median, and by about 0.3 e at most, in perchlorates, where our DFT code's match a calculation with all the electrons."}, "notes": ["Sites are numbered by element in the order of the structure's list, and are given only where an element's atoms differ by 0.05 e or more.", "A Bader charge is not an oxidation state: in a salt it's usually smaller, and in an alloy it also counts how the atoms share the space.", "Our own script averages the atoms' charges, and gives any maximum of the density on a bond between two like atoms of a non-metal or metalloid to those atoms.", "The values leave out spin–orbit coupling.", "The remaining notes are on the crystal's structure and ground state.", "Nearly all the compounds of Fr from which the hull is built are copies of like elements' compounds, so a missing competing phase is likelier than usual.", "In our tests on compounds of Rh, Ir, Pd, Pt or Au with oxygen or a halogen, the gap in r²SCAN was typically 30 to 50% narrower than HSE06's, which may itself be too wide."], "structure": {"cell": {"a": 7.295, "c": 18.404}, "sites": [["Fr", "6c", 0, 0, 0.3665], ["Li", "3a", 0, 0, 0], ["Rh", "9d", 0.5, 0, 0.5], ["F", "18h", 0.1323, 0.8677, 0.9373], ["F", "18h", 0.1348, 0.8652, 0.1913]], "relaxed_in": "r²SCAN", "starting_structure": "a guess, made by putting other elements into another crystal's structure, with its cell estimated from like compounds, by learned potentials and a fit to DFT's volumes"}, "values": {"mean_charges_e": {"Fr": 0.96, "Li": 0.93, "Rh": 1.69, "F": -0.66}, "charges_of_unlike_sites_e": {"F1": -0.7, "F2": -0.62}, "mean_basin_volumes_Å3": {"Fr": 39.8, "Li": 3.0, "Rh": 12.0, "F": 13.7}}, "ground_state": {"method": "r²SCAN", "program": "our DFT code", "energy_above_hull_meV_per_atom": 0, "magnetic_order": "none"}, "run_times": {"this_property": ["Our DFT code, r²SCAN single point with Bader charges (18 atoms, 5×5×5 k-mesh): 37 s on 4 vCPUs (Intel Xeon)."]}}